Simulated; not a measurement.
{"property": "segregation of a dopant, solute or vacancy to a planar fault", "host": "SiC", "host_structure": "zinc-blende", "fault": "intrinsic stacking fault on (1 1 1)", "guest": "S on a site of C, neutral", "series": ["Guests on sites of C at the intrinsic stacking fault on (1 1 1) in zinc-blende SiC"], "definition": "A segregation energy is that of the cell with the guest at a site, less that with it at the reference, 12.9 Å from the fault's middle. A negative one means that the fault binds the guest. The record is for this charge alone, which needn't be the stable one.", "method": "r²SCAN in VASP 6.6.1, with plane waves and PAW, in a fixed periodic cell of 264 sites, in which the faults lie 28 Å apart and the guest 10.7 Å from its images. The learned potential PET-MAD, which knows no charge, relaxed 24 starts, with the guest or its neighbours pushed off each site. r²SCAN relaxed every atom, from each ideal site, and from six pushes of the guest or a neighbour, shaken and without symmetry. It took the PAW files C, Si and S, and our own optimiser moved the atoms. Any Bader charges are critic2's, on VASP's grid, and any moments are within the PAW spheres. The plane waves had a cutoff of 500 eV, with Gaussian smearing of 0.01 eV, and energies are taken to zero width. The k-mesh was 2×2×1, shifted off Γ. Each final structure was run with and without spin, unless it had closed shells and a gap of over 0.4 eV, and the lower state kept. HSE06 and PBEsol repeated the main sites as single points on r²SCAN's structures, at 500 and 500 eV. The structures were scaled by 1.001 for PBEsol, which brings the pure host to that functional's own volume. HSE06 began from r²SCAN's spin, at the one k-point (¼, ¼, ¼) and with a coarser grid for the orbitals, and its energies add r²SCAN's change from those to its own mesh and grid. There is no spin–orbit coupling, and no vibration or temperature. Neighbours are listed out to 2.30 Å, or to 1.22 times the nearest one's distance if that is more. The clean fault's and the perfect crystal's values are from smaller cells, with their own meshes and cutoffs.", "known_errors": "No segregation energy has been checked against a measurement. Wider or longer cells moved ten guests' energies by 0.003 eV (3%) on average, and at most by 0.019. A search with about three times the starts, and harder shakes, changed one of 32 cases drawn at random by over 0.01 eV: an interstitial H, by 0.08. None of those guests had a lone pair. Any checks and tests that are quoted were made in another program, our DFT code, on like cells. On 33 cases in semiconductors, the two programs' segregation energies differed on average by 0.005 eV (2%) in r²SCAN and 0.004 (2%) in HSE06, and at most by 0.04 of 1.5 eV.", "doubts": ["Some of these results are doubtful; see the notes after them."], "segregation_energy_on_the_site_nearest_the_fault's_middle_eV": {"r2SCAN": 0.802, "HSE06": 0.865, "PBEsol": 0.758}, "agreement": "The methods agree on the sign. They span 0.107, or 13% of their mean size.", "lowest_site_near_the_fault": {"height_ang": 4.72, "segregation_energy_eV": {"r2SCAN": 0.199, "HSE06": 0.205, "PBEsol": 0.183}}, "sites": [{"height_ang": -0.32, "segregation_energy_eV": {"r2SCAN": 0.802, "HSE06": 0.865, "PBEsol": 0.758}, "r2SCAN": {"without_the_guest": {"stacking": "hexagonal", "neighbours_ang": "3 Si at 1.886, 1 Si at 1.891"}, "neighbours_ang": "3 Si at 2.180, 1 Si at 2.233", "move_off_the_site_ang": 0.03, "bader_charge_e": -1.6, "gap_on_a_mesh_that_misses_the_band_edges_eV": 0.0}}, {"height_ang": 2.21, "segregation_energy_eV": {"r2SCAN": 0.488, "HSE06": 0.537, "PBEsol": 0.452}, "r2SCAN": {"without_the_guest": {"stacking": "hexagonal", "neighbours_ang": "3 Si at 1.885, 1 Si at 1.891"}, "neighbours_ang": "3 Si at 2.197, 1 Si at 2.202", "move_off_the_site_ang": 0.01, "bader_charge_e": -1.6, "gap_on_a_mesh_that_misses_the_band_edges_eV": 0.0}}, {"height_ang": -2.84, "segregation_energy_eV": {"r2SCAN": 0.562}, "r2SCAN": {"without_the_guest": {"stacking": "cubic", "neighbours_ang": "4 Si at 1.887"}, "neighbours_ang": "3 Si at 2.188, 1 Si at 2.204", "move_off_the_site_ang": 0.02, "bader_charge_e": -1.6, "gap_on_a_mesh_that_misses_the_band_edges_eV": 0.0}}, {"height_ang": 4.72, "segregation_energy_eV": {"r2SCAN": 0.199, "HSE06": 0.205, "PBEsol": 0.183}, "r2SCAN": {"without_the_guest": {"stacking": "cubic", "neighbours_ang": "4 Si at 1.885"}, "neighbours_ang": "1 Si at 2.190, 3 Si at 2.196", "move_off_the_site_ang": 0.01, "bader_charge_e": -1.6, "gap_on_a_mesh_that_misses_the_band_edges_eV": 0.0}}, {"height_ang": 12.26, "segregation_energy_eV": {"r2SCAN": -0.004}, "r2SCAN": {"without_the_guest": {"stacking": "cubic", "neighbours_ang": "4 Si at 1.885"}, "neighbours_ang": "4 Si at 2.188", "move_off_the_site_ang": 0.01, "bader_charge_e": -1.6, "gap_on_a_mesh_that_misses_the_band_edges_eV": 0.0}}, {"height_ang": -12.89, "role": "the reference", "stands_at_eV": 0.0, "r2SCAN": {"without_the_guest": {"stacking": "cubic", "neighbours_ang": "4 Si at 1.885"}, "neighbours_ang": "4 Si at 2.188", "move_off_the_site_ang": 0.0, "bader_charge_e": -1.6, "gap_on_a_mesh_that_misses_the_band_edges_eV": 0.0}}], "change_in_the_fault's_energy_for_each_percent_of_those_sites_mJ_per_m2": {"about": "It's an estimate for dilute guests spread at random, with no segregation. One part sums the energies on the 4 atomic planes of C nearest the fault, and is uncertain by about 0.4, from the reference alone. The other is from the fault's own stress, as each per cent changes the lattice by +0.146%, taken as alike along all axes.", "r2SCAN": 41.7, "its_parts": {"from_the_sites": 40.0, "from_the_lattice": 1.6}}, "relaxation_volume_at_the_reference_from_the_cell's_pressure_r2SCAN_ang3": 9.1, "clean_fault_r2SCAN": {"energy_mJ_per_m2": 17.3, "expansion_along_the_normal_ang": 0.017, "volume_for_each_site_ang3": 10.32}, "perfect_crystal_r2SCAN": {"space_group": "F-43m (216)", "unstrained_cell_to_which_the_indices_refer": {"a_ang": 4.354, "b_ang": 4.354, "c_ang": 4.354, "alpha": 90.0, "beta": 90.0, "gamma": 90.0}, "bulk_modulus_at_fixed_shape_and_sites_GPa": 228, "unstrained_gap_on_its_own_denser_mesh_eV": 1.73}, "structures_r2SCAN": {"about": "The atoms are those nearest the guest, in Å from it, with z along the fault's normal.", "cell_ang": [[9.236, -5.333, 0.0], [0.0, 10.665, 0.0], [0.0, 0.0, 27.668]], "at_a_height_of_-0.32_ang": ["S 0.000 0.000 0.000", "Si -0.002 -2.042 0.761", "Si 1.769 1.021 0.762", "Si -1.770 1.020 0.761", "Si -0.004 -0.001 -2.233", "C 1.563 0.903 -2.529", "C 1.554 2.692 0.031", "C 3.108 0.000 0.031", "C 1.552 -2.693 0.031", "C -1.557 2.691 0.031", "C -0.003 -1.809 -2.530", "C -1.556 -2.693 0.029", "C -1.569 0.903 -2.530", "C -3.110 0.000 0.029", "C 1.556 0.898 2.587", "C -0.003 -1.801 2.587", "C -1.560 0.897 2.587", "Si -0.002 -0.002 3.196"], "at_the_reference": ["S 0.000 0.000 0.000", "Si 0.000 0.000 -2.188", "Si -1.785 -1.031 0.734", "Si 1.787 -1.030 0.731", "Si 0.001 2.062 0.731", "C -1.553 -2.696 -0.004", "C 1.555 -2.695 -0.003", "C -1.556 2.694 -0.003", "C -3.112 0.004 -0.004", "C 1.560 2.695 -0.003", "C 3.114 0.004 -0.003", "C -1.550 -0.895 2.550", "C 1.558 0.900 -2.546", "C -0.002 -1.801 -2.546", "C 1.557 -0.894 2.550", "C 0.004 1.796 2.550", "C -1.561 0.899 -2.546"]}, "notes_on_the_results": {"doubts": ["At some sites the cell has almost no gap, so a level is partly filled, and the guest needn't have the cell's charge."]}, "run_times": ["r²SCAN relaxation of the perfect crystal, in VASP (2 atoms): 102 s on 16 vCPUs (AMD EPYC).", "r²SCAN relaxation of a fault, with single points of it and of the perfect crystal, in VASP (22 atoms): 481 s on 32 vCPUs (AMD EPYC).", "a search of a guest's sites and forms on the learned potential PET-MAD (264 atoms): 177 s on 16 vCPUs (Intel Xeon).", "r²SCAN runs of the wide cell without a guest, in VASP, 2 runs (264 atoms): 652 to 3,918 s each on 32 vCPUs (AMD EPYC, Intel Xeon).", "r²SCAN relaxation and single point of a guest at one site, in VASP, 42 runs (264 atoms): 3,094 to 10,325 s each on 32 vCPUs (AMD EPYC, Intel Xeon).", "HSE06 single points on r²SCAN's structures, in VASP, 4 runs (264 atoms): 2,331 to 3,212 s each on 32 vCPUs (AMD EPYC).", "PBEsol search for the perfect crystal's volume, in VASP (2 atoms): 15 s on 16 vCPUs (AMD EPYC).", "PBEsol single points on r²SCAN's structures, in VASP, 4 runs (264 atoms): 1,485 to 2,072 s each on 32 vCPUs (AMD EPYC, Intel Xeon)."]}